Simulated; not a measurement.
{"step": "CH2CHCH* → CHCHCH* + H*", "face": "IrAl(110)", "method": "r²SCAN+rVV10 single points in two plane-wave PAW programs, our DFT code and VASP 6.6.1 (at 600 eV, mostly on its GW or hard potentials, with real-space projectors and from a rough start in RPBE), on a saddle and the minima on its two sides, as rev-vdW-DF2 made them from a learned potential's path. They share the slab of 64 atoms, the k-mesh and the smearing. Both values are without spin, so that they can be compared. rev-vdW-DF2 found no moment at the saddle, though r²SCAN may have a lower, magnetic state. The minima needn't be the lowest states of the reactants and products, and a star marks what is adsorbed. This tests the programs, and says nothing of the functional's own error.", "bonded": {"before": "C to 1 Al and 1 Ir; C to 1 Al; C to 1 Ir", "top": "C to 1 Ir (×2); H to 1 Ir", "after": "C to 1 Ir; C to 1 Al and 1 Ir; H to 1 Ir"}, "top_above_the_minimum_before_it_eV": {"our DFT code": 0.289, "VASP": 0.293, "difference": "0.004 eV, 1.4% of their mean size"}, "top_above_the_minimum_after_it_eV": {"our DFT code": 0.359, "VASP": 0.363, "difference": "0.004 eV, 1.1% of their mean size"}, "run_times": ["r²SCAN+rVV10 single point on a slab in our DFT code, with a search for lower electronic states, 3 runs (71 atoms): 75 to 116 s each on 16 vCPUs (AMD EPYC)."]}